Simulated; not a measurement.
{"subject": "Diffusion of Ir's own atoms along the coincidence interface of Ir(111) with O-terminated α-quartz SiO2(0001)", "series": ["Solutes and the host's own atoms diffusing along the coincidence interface of Ir(111) with O-terminated α-quartz SiO2(0001), in which the moving element changes", "Diffusion of the host's own atoms along interfaces of Ir (fcc), in which the liner or cap changes"], "method": "Plane-wave PAW r²SCAN, at a cutoff of 570 eV, with no spin–orbit coupling, zero-point energy, tunnelling or entropy. The periodic cell has 146 sites and one defect, 9.8 Å from its images. Its size is fixed, as are the atoms at its second interface, 12.7 Å away through the Ir and 11.2 Å on the other side. The perfect crystal's cell has 108 sites, and meshes that are about as dense. A learned potential proposed the defect's forms and the hops between them, some of several atoms at once, from 4.5 Å into the Ir, where heights are negative, to 1.0 Å beyond the interface. An optimiser of ours then relaxed on r²SCAN's forces the forms that might be lowest, and the forms and saddles of the lowest routes, aiming at 0.03 eV/Å, on 6 k-points and with a Gaussian smearing of 0.25 eV. Those runs had no spin. For some lesser hop it found only a path that stays under the route's top, and no saddle. Hops in which atoms pass from site to site in a ring round the cell were left out. Each relaxed hop was traced from end to end, in steps that move no atom by more than about 1 Å, so a short one may have no points but its ends and its top. No frequencies were calculated. Each energy is a single point on 31 k-points, with a search for lower electronic states, extrapolated from a smearing of 0.15 eV. There the program solves a few k-points and interpolates to the rest, and the search's trials take a coarser mesh. The other methods are such single points on r²SCAN's deciding structures, on 31 k-points, scaled to their own volume of Ir: PBEsol (510 eV, lengths × 0.9959) and RPBE (510 eV, lengths × 1.011). Lengths, charges and moments are r²SCAN's. A route is a chain of hops that carries the defect on without end, at least partly along the named direction, and its migration barrier is its highest point over that defect's lowest form. An activation energy adds the cost of forming that defect, with the host's atoms taken from or given to the perfect crystal.", "known_errors": "In random cases without a gap, a second search, twice as hard and on another potential, changed the easiest direction's value by 0.03 eV on average (2% of the mean value), and by over 0.1 eV in 4 of 32, and the other direction's by 0.02 eV on average (1% of the mean value), and by over 0.1 eV in 3 of 32. In tests, mostly of metals' grain boundaries, a new search in a cell of about twice the area changed the easiest direction's value by 0.15 eV on average (8% of the mean value), and by over 0.1 eV in 7 of 12, and the other direction's by 0.13 eV on average (6% of the mean value), and by over 0.1 eV in 3 of 11. One ordered boundary or interface at 0 K isn't a real one, which is more disordered and has many routes.", "lab_check": "This sort missed its lab check, of activation energies along wires' interfaces. Differences between liners or caps were off by 0.39 eV, or 128% of their measured size. Real liners and caps are often amorphous, and ours are crystals.", "clean_interface": {"method": "r²SCAN", "surface_cells_of_wire_and_partner": [13, 4], "angle_between_their_shortest_lattice_vectors_deg": 13.9, "wire_strain_percent": 0, "partner_principal_strains_percent": [-0.4, -0.4], "wire_thickness_A": 12.7, "partner_thickness_A": 11.1, "wire_atoms_in_a_full_layer": 13, "wire_atoms_added_at_the_interface": 0, "wires_outer_layers": [{"atoms": 13, "spacing_from_the_partners_first_layer_A": 1.86}], "pairs_across_the_interface": {"Ir-O": {"shortest_A": 1.94, "within_2.48_A": {"pairs_per_nm2": 14.4, "mean_A": 2.1}}, "Ir-Si": {"shortest_A": 3.01, "within_3.02_A": {"pairs_per_nm2": 1.2, "mean_A": 3.01}}}, "work_of_parting_one_layer_within_the_wire_J_m2": 5.17, "partner": "Every layer of it has distorted, by 0.25 to 0.74 Å.", "found_by": "learned potentials' searches over translations and the number of the wire's atoms, with the lowest forms relaxed in r²SCAN. The orientation and termination were chosen, and the interface was kept sharp."}, "doubts": ["Some of these results are doubtful; see the notes after them."], "in_the_perfect_crystal": [{"defect": "the Ir vacancy", "searched": {"PET-MAD": {"starts": 5, "forms": 1, "paths": 1}, "r²SCAN": {"forms": 1, "paths": 1}}, "forms": [{"form": "A", "emptiest_Ir_site_before_it_was_emptied": {"neighbours_A": {"Ir": [2.72, 2.72, 2.72, 2.72, 2.72, 2.72, 2.72, 2.72, 2.72, 2.72, 2.72, 2.72]}, "next_atom_beyond_those_A": 3.84, "Voronoi_volume_A3": 14.2}, "nearest_atom_to_that_site_now_A": 2.68, "over_the_lowest_form_eV": {"r²SCAN": 0.0}}], "formation_energy_eV": {"r²SCAN": 1.67, "PBEsol": 1.91, "RPBE": 1.58}, "main_hops": [{"hop": 1, "between_forms": ["A", "A"], "atoms_that_move_A": [["Ir", 2.64]], "Ir_at_the_top": {"neighbours_A": {"Ir": [2.49, 2.49, 2.49, 2.49, 2.9, 2.9, 2.9, 2.91]}, "next_atom_beyond_those_A": 3.6, "Voronoi_volume_A3": 17.7, "Bader_charge_e": 0.09}, "top_over_its_two_ends_eV": {"r²SCAN": [2.66, 2.66]}, "top_over_the_lowest_form_eV": {"r²SCAN": 2.66}}], "lowest_route_in_any_direction": {"hops_in_a_repeat": 1, "repeat_A": 2.72, "highest_hop": 1, "migration_barrier_eV": {"r²SCAN": 2.66, "PBEsol": 2.8, "RPBE": 2.49}}}, {"defect": "the Ir interstitial", "searched": {"PET-MAD": {"starts": 36, "forms": 2, "paths": 62}, "r²SCAN": {"forms": 2, "paths": 1}}, "forms": [{"form": "A", "Ir_atom_farthest_off_a_site": {"neighbours_A": {"Ir": [2.2, 2.39, 2.39, 2.4, 2.4, 2.76, 2.89, 2.91, 2.91, 2.93]}, "next_atom_beyond_those_A": 3.8, "Voronoi_volume_A3": 12.7, "from_the_nearest_Ir_site_A": 1.1, "Bader_charge_e": -0.03}, "host_atoms_well_off_their_sites": 2, "over_the_lowest_form_eV": {"r²SCAN": 0.0}}, {"form": "B", "Ir_atom_farthest_off_a_site": {"neighbours_A": {"Ir": [2.22, 2.22, 2.22, 2.22]}, "next_atom_beyond_those_A": 3.19, "Voronoi_volume_A3": 13.6, "from_the_nearest_Ir_site_A": 1.66, "Bader_charge_e": 0.2}, "host_atoms_well_off_their_sites": 1, "over_the_lowest_form_eV": {"r²SCAN": 1.78}}], "formation_energy_eV": {"r²SCAN": 9.38, "PBEsol": 9.79, "RPBE": 8.62}, "main_hops": [{"hop": 1, "between_forms": ["A", "A"], "atoms_that_move_A": [["Ir", 1.17], ["Ir", 0.82], ["Ir", 0.81]], "Ir_at_the_top": {"neighbours_A": {"Ir": [2.23, 2.32, 2.36, 2.36, 2.41, 2.56]}, "next_atom_beyond_those_A": 2.98, "Voronoi_volume_A3": 12.6, "Bader_charge_e": 0.02}, "top_over_its_two_ends_eV": {"r²SCAN": [0.09, 0.09]}, "top_over_the_lowest_form_eV": {"r²SCAN": 0.09}}], "lowest_route_in_any_direction": {"hops_in_a_repeat": 2, "repeat_A": 3.84, "highest_hop": 1, "migration_barrier_eV": {"r²SCAN": 0.09, "PBEsol": 0.12, "RPBE": 0.1}}}], "at_the_interface": [{"defect": "the Ir vacancy", "searched": {"PET-MAD": {"starts": 58, "forms": 44, "paths": 421}, "r²SCAN": {"forms": 16, "paths": 14, "further_tops_looked_at": 14}}, "forms": [{"form": "A", "emptiest_Ir_site_before_it_was_emptied": {"height_A": -1.0, "neighbours_A": {"O": [2.06]}, "next_atom_beyond_those_A": 2.62, "Voronoi_volume_A3": 13.9}, "nearest_atom_to_that_site_now_A": 2.06, "over_the_lowest_form_eV": {"r²SCAN": 0.0}}, {"form": "B", "emptiest_Ir_site_before_it_was_emptied": {"height_A": -0.98, "neighbours_A": {"O": [2.3, 2.79], "Ir": [2.63, 2.64, 2.66, 2.68, 2.72, 2.72, 2.72, 2.74, 2.76]}, "next_atom_beyond_those_A": 3.38, "Voronoi_volume_A3": 14.3}, "nearest_atom_to_that_site_now_A": 2.52, "over_the_lowest_form_eV": {"r²SCAN": 0.11}}, {"form": "C", "emptiest_Ir_site_before_it_was_emptied": {"height_A": -0.96, "neighbours_A": {"O": [2.18]}, "next_atom_beyond_those_A": 2.65, "Voronoi_volume_A3": 14.3}, "nearest_atom_to_that_site_now_A": 2.46, "over_the_lowest_form_eV": {"r²SCAN": 0.14}}, {"form": "D", "emptiest_Ir_site_before_it_was_emptied": {"height_A": -0.99, "neighbours_A": {"Ir": [2.62, 2.64, 2.66, 2.68, 2.69, 2.7, 2.71, 2.75, 2.78]}, "next_atom_beyond_those_A": 3.07, "Voronoi_volume_A3": 16.3}, "nearest_atom_to_that_site_now_A": 2.56, "over_the_lowest_form_eV": {"r²SCAN": 0.19}}, {"form": "E", "emptiest_Ir_site_before_it_was_emptied": {"height_A": -0.97, "neighbours_A": {"O": [2.32, 2.9], "Ir": [2.63, 2.65, 2.65, 2.71, 2.71, 2.72, 2.72, 2.73, 2.8]}, "next_atom_beyond_those_A": 3.37, "Voronoi_volume_A3": 14.7}, "nearest_atom_to_that_site_now_A": 2.55, "over_the_lowest_form_eV": {"r²SCAN": 0.21}}, {"form": "F", "emptiest_Ir_site_before_it_was_emptied": {"height_A": -0.97, "neighbours_A": {"O": [2.32, 2.9], "Ir": [2.63, 2.65, 2.65, 2.71, 2.71, 2.72, 2.72, 2.73, 2.8]}, "next_atom_beyond_those_A": 3.37, "Voronoi_volume_A3": 14.7}, "nearest_atom_to_that_site_now_A": 2.53, "over_the_lowest_form_eV": {"r²SCAN": 0.24}}, {"form": "G", "emptiest_Ir_site_before_it_was_emptied": {"height_A": -0.97, "neighbours_A": {"O": [2.09]}, "next_atom_beyond_those_A": 2.63, "Voronoi_volume_A3": 14.1}, "nearest_atom_to_that_site_now_A": 2.22, "host_atoms_well_off_their_sites": 1, "over_the_lowest_form_eV": {"r²SCAN": 0.25}}, {"form": "H", "emptiest_Ir_site_before_it_was_emptied": {"height_A": -0.98, "neighbours_A": {"Ir": [2.61, 2.65, 2.67, 2.69, 2.69, 2.69, 2.71, 2.71, 2.78]}, "next_atom_beyond_those_A": 3.09, "Voronoi_volume_A3": 16.2}, "nearest_atom_to_that_site_now_A": 2.53, "over_the_lowest_form_eV": {"r²SCAN": 0.31}}, {"form": "I", "emptiest_Ir_site_before_it_was_emptied": {"height_A": -0.97, "neighbours_A": {"O": [2.09]}, "next_atom_beyond_those_A": 2.63, "Voronoi_volume_A3": 14.1}, "nearest_atom_to_that_site_now_A": 2.17, "host_atoms_well_off_their_sites": 3, "over_the_lowest_form_eV": {"r²SCAN": 0.34}}, {"form": "J", "emptiest_Ir_site_before_it_was_emptied": {"height_A": -0.67, "neighbours_A": {"O": [2.12, 2.17]}, "next_atom_beyond_those_A": 2.66, "Voronoi_volume_A3": 13.6}, "nearest_atom_to_that_site_now_A": 2.12, "host_atoms_well_off_their_sites": 2, "over_the_lowest_form_eV": {"r²SCAN": 0.65}}, {"form": "K", "emptiest_Ir_site_before_it_was_emptied": {"height_A": -0.67, "neighbours_A": {"O": [2.12, 2.17]}, "next_atom_beyond_those_A": 2.66, "Voronoi_volume_A3": 13.6}, "nearest_atom_to_that_site_now_A": 2.25, "over_the_lowest_form_eV": {"r²SCAN": 0.71}}], "main_hops": [{"hop": 1, "between_forms": ["K", "C"], "atoms_that_move_A": [["Ir", 2.34]], "Ir_at_the_top": {"height_A": -0.79, "neighbours_A": {"O": [1.91]}, "next_atom_beyond_those_A": 2.38, "Voronoi_volume_A3": 17.5, "Bader_charge_e": 0.46, "moment_muB": 0.49}, "top_over_its_two_ends_eV": {"r²SCAN": [1.21, 1.78]}, "top_over_the_lowest_form_eV": {"r²SCAN": 1.92}}, {"hop": 2, "between_forms": ["A", "E"], "atoms_that_move_A": [["Ir", 2.52]], "Ir_at_the_top": {"height_A": -1.01, "neighbours_A": {"O": [1.91]}, "next_atom_beyond_those_A": 2.41, "Voronoi_volume_A3": 16.5, "Bader_charge_e": 0.43}, "top_over_its_two_ends_eV": {"r²SCAN": [2.08, 1.87]}, "top_over_the_lowest_form_eV": {"r²SCAN": 2.08}}, {"hop": 3, "between_forms": ["J", "I"], "atoms_that_move_A": [["Ir", 2.45]], "Ir_at_the_top": {"height_A": -0.89, "neighbours_A": {"O": [1.98], "Ir": [2.36, 2.51, 2.53]}, "next_atom_beyond_those_A": 2.84, "Voronoi_volume_A3": 17.7, "Bader_charge_e": 0.33}, "top_over_its_two_ends_eV": {"r²SCAN": [1.47, 1.78]}, "top_over_the_lowest_form_eV": {"r²SCAN": 2.12}}, {"hop": 4, "between_forms": ["A", "D"], "atoms_that_move_A": [["Ir", 2.81]], "Ir_at_the_top": {"height_A": -1.06, "neighbours_A": {"Ir": [2.4, 2.46, 2.56, 2.75, 2.83], "O": [2.84]}, "next_atom_beyond_those_A": 3.12, "Voronoi_volume_A3": 19.2, "Bader_charge_e": 0.12}, "top_over_its_two_ends_eV": {"r²SCAN": [2.15, 1.96]}, "top_over_the_lowest_form_eV": {"r²SCAN": 2.15}}], "lowest_route_along_[-101]": {"hops_in_a_repeat": 9, "repeat_A": {"[-101]": 6.8, "[1-21]": 7.06}, "highest_hop": 4, "migration_barrier_eV": {"r²SCAN": 2.15, "PBEsol": 2.31, "RPBE": 2.0}}, "lowest_route_along_[1-21]": {"hops_in_a_repeat": 9, "repeat_A": {"[-101]": 6.8, "[1-21]": 7.06}, "highest_hop": 4, "migration_barrier_eV": {"r²SCAN": 2.15, "PBEsol": 2.31, "RPBE": 2.0}}}, {"defect": "the Ir interstitial", "searched": {"PET-MAD": {"starts": 283, "forms": 87, "paths": 489}, "r²SCAN": {"forms": 27, "paths": 16, "further_tops_looked_at": 28}}, "forms": [{"form": "A", "Ir_atom_farthest_off_a_site": {"height_A": 0.98, "neighbours_A": {"O": [1.92, 2.04, 2.22], "Ir": [2.41, 2.52]}, "next_atom_beyond_those_A": 2.81, "Voronoi_volume_A3": 12.7, "from_the_nearest_Ir_site_A": 2.25, "Bader_charge_e": 0.8}, "host_atoms_well_off_their_sites": 2, "over_the_lowest_form_eV": {"r²SCAN": 0.0}}, {"form": "B", "Ir_atom_farthest_off_a_site": {"height_A": 1.05, "neighbours_A": {"O": [2.02, 2.04, 2.19]}, "next_atom_beyond_those_A": 2.42, "Voronoi_volume_A3": 12.1, "from_the_nearest_Ir_site_A": 2.26, "Bader_charge_e": 0.8, "moment_muB": 0.31}, "host_atoms_well_off_their_sites": 2, "over_the_lowest_form_eV": {"r²SCAN": 0.04}}, {"form": "C", "Ir_atom_farthest_off_a_site": {"height_A": 1.04, "neighbours_A": {"O": [2.01, 2.03, 2.25]}, "next_atom_beyond_those_A": 2.5, "Voronoi_volume_A3": 13.3, "from_the_nearest_Ir_site_A": 2.39, "Bader_charge_e": 0.69}, "host_atoms_well_off_their_sites": 2, "over_the_lowest_form_eV": {"r²SCAN": 0.3}}, {"form": "D", "Ir_atom_farthest_off_a_site": {"height_A": 1.03, "neighbours_A": {"O": [2.0, 2.02]}, "next_atom_beyond_those_A": 2.27, "Voronoi_volume_A3": 13.8, "from_the_nearest_Ir_site_A": 2.42, "Bader_charge_e": 0.71}, "host_atoms_well_off_their_sites": 3, "over_the_lowest_form_eV": {"r²SCAN": 0.47}}, {"form": "E", "Ir_atom_farthest_off_a_site": {"height_A": 0.92, "neighbours_A": {"O": [2.01, 2.06, 2.13]}, "next_atom_beyond_those_A": 2.46, "Voronoi_volume_A3": 12.7, "from_the_nearest_Ir_site_A": 2.31, "Bader_charge_e": 0.72}, "host_atoms_well_off_their_sites": 5, "over_the_lowest_form_eV": {"r²SCAN": 0.51}}, {"form": "F", "Ir_atom_farthest_off_a_site": {"height_A": 1.21, "neighbours_A": {"O": [2.05, 2.06, 2.1, 2.18, 2.59], "Ir": [2.38], "Si": [2.47]}, "next_atom_beyond_those_A": 3.08, "Voronoi_volume_A3": 11.5, "from_the_nearest_Ir_site_A": 2.2, "Bader_charge_e": 1.0}, "host_atoms_well_off_their_sites": 5, "over_the_lowest_form_eV": {"r²SCAN": 0.72}}, {"form": "G", "Ir_atom_farthest_off_a_site": {"height_A": 0.94, "neighbours_A": {"O": [2.0, 2.08, 2.11]}, "next_atom_beyond_those_A": 2.46, "Voronoi_volume_A3": 13.0, "from_the_nearest_Ir_site_A": 2.3, "Bader_charge_e": 0.69}, "host_atoms_well_off_their_sites": 2, "over_the_lowest_form_eV": {"r²SCAN": 0.75}}, {"form": "H", "Ir_atom_farthest_off_a_site": {"height_A": 0.94, "neighbours_A": {"O": [2.0, 2.07, 2.11]}, "next_atom_beyond_those_A": 2.46, "Voronoi_volume_A3": 13.0, "from_the_nearest_Ir_site_A": 2.31, "Bader_charge_e": 0.7}, "host_atoms_well_off_their_sites": 2, "over_the_lowest_form_eV": {"r²SCAN": 0.8}}, {"form": "I", "Ir_atom_farthest_off_a_site": {"height_A": 1.06, "neighbours_A": {"O": [2.07, 2.08, 2.16, 2.22], "Ir": [2.43, 2.57]}, "next_atom_beyond_those_A": 2.69, "Voronoi_volume_A3": 11.2, "from_the_nearest_Ir_site_A": 2.28, "Bader_charge_e": 0.78}, "host_atoms_well_off_their_sites": 3, "over_the_lowest_form_eV": {"r²SCAN": 1.48}}, {"form": "J", "Ir_atom_farthest_off_a_site": {"height_A": 0.9, "neighbours_A": {"O": [1.94, 2.23, 2.28], "Ir": [2.41, 2.44, 2.55]}, "next_atom_beyond_those_A": 2.87, "Voronoi_volume_A3": 12.9, "from_the_nearest_Ir_site_A": 2.33, "Bader_charge_e": 0.73, "moment_muB": 0.57}, "host_atoms_well_off_their_sites": 5, "over_the_lowest_form_eV": {"r²SCAN": 1.64}}, {"form": "K", "Ir_atom_farthest_off_a_site": {"height_A": 0.85, "neighbours_A": {"O": [1.98, 2.12, 2.28], "Ir": [2.4, 2.43]}, "next_atom_beyond_those_A": 2.59, "Voronoi_volume_A3": 12.5, "from_the_nearest_Ir_site_A": 2.28, "Bader_charge_e": 0.69}, "host_atoms_well_off_their_sites": 3, "over_the_lowest_form_eV": {"r²SCAN": 1.77}}], "formation_energy_eV": {"r²SCAN": 0.8, "PBEsol": 1.15, "RPBE": 1.02}, "main_hops": [{"hop": 1, "between_forms": ["J", "D"], "atoms_that_move_A": [["Ir", 1.65], ["O", 1.1], ["O", 0.81]], "Ir_at_the_top": {"height_A": 0.89, "neighbours_A": {"O": [1.92, 2.27, 2.45], "Ir": [2.38, 2.42]}, "next_atom_beyond_those_A": 2.72, "Voronoi_volume_A3": 13.5, "Bader_charge_e": 0.67, "moment_muB": 0.42}, "top_over_its_two_ends_eV": {"r²SCAN": [0.03, 1.19]}, "top_over_the_lowest_form_eV": {"r²SCAN": 1.67}}, {"hop": 2, "between_forms": ["I", "B"], "atoms_that_move_A": [["Ir", 2.33], ["O", 1.1]], "Ir_at_the_top": {"height_A": 0.94, "neighbours_A": {"O": [1.99, 2.07]}, "next_atom_beyond_those_A": 2.27, "Voronoi_volume_A3": 11.9, "Bader_charge_e": 0.73}, "top_over_its_two_ends_eV": {"r²SCAN": [0.19, 1.63]}, "top_over_the_lowest_form_eV": {"r²SCAN": 1.67}}, {"hop": 3, "between_forms": ["K", "I"], "atoms_that_move_A": [["O", 0.84]], "O_at_the_top": {"height_A": 1.1, "neighbours_A": {"Si": [1.62], "Ir": [2.07]}, "next_atom_beyond_those_A": 2.65, "Voronoi_volume_A3": 16.7, "Bader_charge_e": -1.36}, "top": "Its higher end, as no barrier was found between the two.", "top_over_its_two_ends_eV": {"r²SCAN": [0.0, 0.29]}, "top_over_the_lowest_form_eV": {"r²SCAN": 1.77}}, {"hop": 4, "between_forms": ["K", "J"], "atoms_that_move_A": [["O", 1.09], ["O", 0.85]], "O_at_the_top": {"height_A": 1.55, "neighbours_A": {"Si": [1.62], "Ir": [1.94]}, "next_atom_beyond_those_A": 2.52, "Voronoi_volume_A3": 14.3, "Bader_charge_e": -1.3}, "top_over_its_two_ends_eV": {"r²SCAN": [0.14, 0.26]}, "top_over_the_lowest_form_eV": {"r²SCAN": 1.9}}], "lowest_route_along_[-101]": {"hops_in_a_repeat": 7, "repeat_A": {"[-101]": 6.8, "[1-21]": 7.06}, "highest_hop": 4, "migration_barrier_eV": {"r²SCAN": 1.9}}, "lowest_route_along_[1-21]": {"hops_in_a_repeat": 7, "repeat_A": {"[-101]": 6.8, "[1-21]": 7.06}, "highest_hop": 4, "migration_barrier_eV": {"r²SCAN": 1.9}}}], "result": {"in the perfect crystal": {"carried_in_r²SCAN_by": "the Ir vacancy", "activation_energy_eV": {"r²SCAN": 4.33, "PBEsol": 4.71, "RPBE": 4.07}}, "along [-101]": {"carried_in_r²SCAN_by": "the Ir vacancy", "activation_energy_eV": {"r²SCAN": 2.43, "PBEsol": 2.68, "RPBE": 2.14}}, "along [1-21]": {"carried_in_r²SCAN_by": "the Ir vacancy", "activation_energy_eV": {"r²SCAN": 2.43, "PBEsol": 2.68, "RPBE": 2.14}}, "easiest_direction_less_the_perfect_crystal_eV": {"r²SCAN": -1.9, "PBEsol": -2.03, "RPBE": -1.93}, "agreement": "The methods agree on the sign. In r²SCAN, PBEsol and RPBE the activation energy is lower along the interface. They span 0.13 eV, or 6% of the largest.", "log10_rates": {"about": "The common logarithm of (kT/h) exp(−E/kT), per second, with that activation energy as E. The prefactor is assumed, and entropies and correlation are left out, so it may be off by a few powers of ten.", "at_100_C": {"easiest direction": {"r²SCAN": -19.9, "PBEsol": -23.3, "RPBE": -16.0, "spread": 7.3}, "perfect crystal": {"r²SCAN": -45.6, "PBEsol": -50.7, "RPBE": -42.1, "spread": 8.6}}, "at_400_C": {"easiest direction": {"r²SCAN": -5.0, "PBEsol": -6.9, "RPBE": -2.9, "spread": 4.0}, "perfect crystal": {"r²SCAN": -19.3, "PBEsol": -22.1, "RPBE": -17.3, "spread": 4.8}}}}, "structures": {"of": "the Ir vacancy, at the interface, relaxed in r²SCAN", "cell_A": [[9.5154, 2.3545, 0.0], [-6.7967, 7.0634, 0.0], [0.8996, 0.0481, 23.8872]], "interface_at_z_A": 11.94, "symbols": "Si Si Si Si O O O O O O O O Ir Ir Ir Ir Ir Ir Ir Ir Ir Ir Ir Ir Ir O O O O O O O O Si Si Si Si O O O O O O O O Si Si Si Si O O O O O O O O Si Si Si Si O O O O O O O O Si Si Si Si O O O O O O O O Ir Ir Ir Ir Ir Ir Ir Ir Ir Ir Ir Ir Ir Ir Ir Ir Ir Ir Ir Ir Ir Ir Ir Ir Ir Ir Ir Ir Ir Ir Ir Ir Ir Ir Ir Ir Ir Ir Ir Ir Ir Ir Ir Ir Ir Ir Ir Ir Ir Ir Ir Ir Ir Ir Ir Ir Ir Ir Ir Ir Ir Ir Ir Ir", "lowest_form_A": [[6.92, 3.02, 21.11], [3.66, 5.94, 20.97], [1.98, 1.24, 21.06], [-1.11, 5.53, 21.12], [6.95, 1.86, 22.28], [3.87, 4.54, 21.79], [-5.1, 6.9, 21.82], [-1.07, 4.18, 21.99], [-1.36, 6.79, 22.16], [1.69, 2.42, 22.22], [2.85, 6.95, 21.95], [6.92, 4.42, 21.89], [-5.23, 6.78, 23.82], [-0.68, 2.0, 0.01], [-2.09, 4.31, 0.05], [-2.53, 6.75, 23.87], [1.99, 2.03, 0.01], [0.62, 4.4, 0.06], [-0.79, 6.67, 0.04], [4.71, 2.02, 0.02], [4.2, 4.46, 23.78], [2.86, 6.81, 23.87], [7.37, 2.01, 0.01], [6.94, 4.45, 23.86], [4.71, 6.74, 0.04], [-2.15, 7.61, 12.99], [1.9, 5.13, 12.94], [0.52, -0.2, 12.45], [6.04, 5.2, 12.82], [0.64, 7.48, 12.99], [3.39, 2.87, 12.96], [5.48, 7.75, 12.87], [-0.63, 2.2, 12.51], [0.97, 6.12, 13.82], [4.33, 1.89, 13.85], [5.66, 6.47, 13.84], [-0.13, 0.94, 13.46], [5.65, 2.7, 14.3], [1.81, 6.48, 15.16], [1.06, 1.53, 14.37], [-2.79, 4.59, 14.94], [-0.36, 5.29, 14.26], [3.56, 1.43, 15.2], [4.33, 5.97, 14.59], [8.23, 2.78, 14.44], [6.87, 2.81, 15.34], [3.21, 5.91, 15.75], [2.03, 1.22, 15.63], [-1.36, 5.05, 15.51], [6.8, 1.58, 16.38], [3.02, 4.4, 16.29], [-5.01, 6.76, 16.1], [-0.96, 3.8, 16.46], [-1.37, 6.38, 16.43], [1.72, 2.19, 16.87], [3.63, 6.83, 16.99], [6.8, 4.18, 16.2], [-0.59, 7.48, 17.33], [2.41, 3.51, 17.51], [4.04, 8.32, 17.43], [7.55, 5.17, 17.26], [-1.66, 8.05, 18.4], [1.26, 4.31, 18.32], [2.79, 9.06, 18.13], [6.47, 5.97, 18.16], [0.68, 6.84, 18.11], [3.62, 3.12, 18.5], [-4.28, 5.89, 18.51], [-1.06, 1.98, 18.27], [1.24, 5.72, 19.12], [4.46, 2.07, 19.39], [-3.49, 4.71, 19.28], [9.21, 3.21, 19.11], [5.64, 2.85, 20.16], [2.77, 5.92, 19.62], [1.0, 1.5, 19.81], [-2.21, 5.42, 19.95], [0.32, 5.72, 20.44], [3.49, 1.38, 20.49], [5.12, 6.44, 20.46], [8.24, 2.68, 20.26], [-4.82, 5.98, 2.14], [0.62, 1.24, 2.2], [-0.74, 3.6, 2.21], [-2.12, 5.94, 2.21], [3.33, 1.27, 2.15], [2.0, 3.62, 2.19], [0.62, 5.98, 2.13], [-0.75, 8.31, 2.24], [4.68, 3.62, 2.12], [3.32, 5.96, 2.16], [1.99, 8.32, 2.12], [7.42, 3.61, 2.12], [6.03, 5.95, 2.18], [-3.47, 5.19, 4.4], [-4.84, 7.52, 4.38], [0.61, 2.82, 4.4], [-0.76, 5.17, 4.39], [-2.11, 7.53, 4.42], [3.32, 2.82, 4.39], [1.97, 5.19, 4.4], [0.61, 7.53, 4.39], [6.04, 2.82, 4.39], [4.69, 5.17, 4.41], [3.32, 7.52, 4.41], [8.76, 2.82, 4.38], [-2.12, 2.82, 4.37], [-2.12, 4.39, 6.64], [-3.48, 6.75, 6.64], [1.97, 2.05, 6.62], [0.6, 4.4, 6.62], [-0.76, 6.77, 6.62], [4.68, 2.06, 6.61], [3.33, 4.4, 6.61], [1.95, 6.75, 6.63], [7.4, 2.06, 6.64], [6.03, 4.4, 6.62], [4.67, 6.76, 6.63], [-6.21, 6.76, 6.61], [-0.76, 2.04, 6.63], [-0.79, 3.59, 8.85], [-2.14, 5.98, 8.85], [3.29, 1.26, 8.88], [1.93, 3.63, 8.87], [0.59, 5.98, 8.84], [-0.77, 8.33, 8.87], [4.63, 3.61, 8.83], [3.31, 5.97, 8.92], [1.92, 8.35, 8.86], [7.41, 3.62, 8.85], [6.04, 5.98, 8.85], [-4.88, 5.98, 8.81], [0.56, 1.25, 8.83], [0.59, 2.84, 10.98], [-0.8, 5.2, 10.98], [-2.14, 7.57, 11.04], [3.29, 2.85, 11.02], [1.94, 5.19, 11.01], [0.54, 7.54, 11.02], [6.01, 2.84, 10.94], [4.71, 5.21, 11.02], [3.22, 7.61, 10.99], [-2.17, 2.87, 11.15], [-3.53, 5.24, 10.98], [1.85, 0.5, 10.96]], "top_of_the_easiest_route_A": [[6.92, 3.02, 21.11], [3.66, 5.94, 20.97], [1.98, 1.24, 21.06], [-1.11, 5.53, 21.12], [6.95, 1.86, 22.28], [3.87, 4.54, 21.79], [-5.1, 6.9, 21.82], [-1.07, 4.18, 21.99], [-1.36, 6.79, 22.16], [1.69, 2.42, 22.22], [2.85, 6.95, 21.95], [6.92, 4.42, 21.89], [-5.23, 6.78, 23.82], [-0.68, 2.0, 0.01], [-2.09, 4.31, 0.05], [-2.53, 6.75, 23.87], [1.99, 2.03, 0.01], [0.62, 4.4, 0.06], [-0.79, 6.67, 0.04], [4.71, 2.02, 0.02], [4.2, 4.46, 23.78], [2.86, 6.81, 23.87], [7.37, 2.01, 0.01], [6.94, 4.45, 23.86], [4.71, 6.74, 0.04], [-2.13, 7.63, 12.99], [1.97, 5.12, 12.97], [0.36, -0.01, 12.42], [5.94, 5.18, 12.83], [0.67, 7.44, 13.05], [3.48, 2.9, 12.94], [5.13, 7.66, 12.81], [-0.56, 2.46, 12.73], [1.02, 6.08, 13.86], [4.38, 1.92, 13.85], [5.57, 6.48, 13.83], [-0.1, 1.09, 13.55], [5.71, 2.71, 14.3], [1.82, 6.46, 15.21], [1.16, 1.55, 14.41], [-2.79, 4.71, 14.76], [-0.31, 5.25, 14.27], [3.63, 1.48, 15.22], [4.36, 5.93, 14.72], [8.27, 2.91, 14.54], [6.88, 2.83, 15.39], [3.21, 5.92, 15.83], [2.11, 1.22, 15.67], [-1.38, 5.07, 15.46], [6.83, 1.57, 16.39], [3.02, 4.42, 16.38], [-4.92, 6.76, 16.13], [-1.06, 3.81, 16.41], [-1.38, 6.39, 16.39], [1.77, 2.18, 16.92], [3.6, 6.89, 17.05], [6.73, 4.18, 16.29], [-0.59, 7.47, 17.32], [2.41, 3.51, 17.57], [4.03, 8.37, 17.46], [7.5, 5.2, 17.29], [-1.67, 8.05, 18.38], [1.24, 4.29, 18.36], [2.78, 9.17, 18.07], [6.41, 6.04, 18.15], [0.66, 6.82, 18.11], [3.62, 3.13, 18.56], [-4.34, 5.95, 18.59], [-1.08, 2.09, 18.33], [1.24, 5.71, 19.13], [4.46, 2.05, 19.4], [-3.51, 4.75, 19.31], [9.2, 3.28, 19.11], [5.64, 2.83, 20.17], [2.77, 5.92, 19.61], [1.0, 1.52, 19.82], [-2.21, 5.44, 19.95], [0.33, 5.74, 20.45], [3.49, 1.35, 20.5], [5.13, 6.45, 20.49], [8.24, 2.7, 20.25], [-4.82, 5.98, 2.14], [0.62, 1.24, 2.19], [-0.74, 3.61, 2.21], [-2.11, 5.94, 2.22], [3.33, 1.27, 2.15], [2.0, 3.62, 2.19], [0.62, 5.97, 2.13], [-0.74, 8.31, 2.24], [4.68, 3.62, 2.12], [3.32, 5.97, 2.15], [1.98, 8.32, 2.12], [7.42, 3.62, 2.12], [6.03, 5.95, 2.18], [-3.47, 5.19, 4.4], [-4.84, 7.52, 4.38], [0.62, 2.82, 4.39], [-0.76, 5.18, 4.4], [-2.11, 7.54, 4.42], [3.32, 2.81, 4.39], [1.98, 5.18, 4.42], [0.61, 7.53, 4.38], [6.04, 2.82, 4.39], [4.68, 5.18, 4.38], [3.33, 7.52, 4.42], [8.77, 2.82, 4.37], [-2.12, 2.83, 4.36], [-2.12, 4.39, 6.64], [-3.47, 6.76, 6.65], [1.97, 2.05, 6.62], [0.6, 4.4, 6.61], [-0.75, 6.76, 6.62], [4.69, 2.05, 6.64], [3.33, 4.4, 6.62], [1.95, 6.75, 6.63], [7.4, 2.04, 6.6], [6.02, 4.41, 6.59], [4.68, 6.76, 6.64], [-6.2, 6.75, 6.62], [-0.74, 2.06, 6.59], [-0.79, 3.59, 8.83], [-2.13, 6.0, 8.85], [3.31, 1.28, 8.91], [1.94, 3.62, 8.89], [0.6, 5.95, 8.84], [-0.76, 8.37, 8.96], [4.66, 3.62, 8.86], [3.31, 5.98, 8.91], [1.92, 8.35, 8.9], [7.38, 3.65, 8.66], [6.06, 5.97, 8.86], [-4.87, 6.0, 8.8], [0.58, 1.27, 8.8], [0.54, 2.85, 10.98], [-0.85, 5.18, 10.96], [-2.17, 7.55, 11.05], [3.32, 2.84, 11.02], [1.97, 5.17, 11.02], [0.54, 7.38, 11.08], [7.52, 2.76, 10.88], [4.72, 5.22, 10.99], [3.27, 7.56, 11.01], [-2.14, 2.91, 11.38], [-3.51, 5.25, 10.98], [1.8, 0.53, 10.97]]}, "notes_on_the_results": {"doubts": ["For the Ir vacancy, at the interface: the host can rebuild around it into a structure that is 0.17 eV lower in r²SCAN, at the relaxations' settings. That was set aside, so its forms here are only metastable, and a route through rebuilt ones might have a lower top.", "For the Ir interstitial, at the interface: the host can rebuild around it into a structure that is 0.06 eV lower in r²SCAN, at the relaxations' settings. That was set aside, so its forms here are only metastable, and a route through rebuilt ones might have a lower top."]}, "run_times": ["search for forms and paths on the learned potential PET-MAD, 3 runs (145 to 147 atoms): 66 to 11,071 s each on 16 vCPUs (AMD EPYC, AMD EPYC 9755).", "r²SCAN relaxations of forms, paths and saddles in the DFT code, 87 runs (145 to 147 atoms): 132 to 13,791 s each on 16 vCPUs (AMD EPYC, AMD EPYC 9755, Intel Xeon, Intel Xeon 6975P-C, Intel Xeon Platinum 8259CL).", "search for forms and paths on the learned potential PET-MAD, 41 runs (107 to 147 atoms): 2 to 3,806 s each on 8 vCPUs (AMD EPYC, AMD EPYC 9755, Intel Xeon).", "r²SCAN single point, with a search for lower electronic states, in the DFT code, 30 runs (109 to 147 atoms): 43 to 80 s each on one H100.", "PBEsol stresses of the perfect crystal, for its lattice, in the DFT code (1 atoms): 5 s on 16 vCPUs (AMD EPYC).", "PBEsol single point, with a search for lower electronic states, in the DFT code, 6 runs (145 to 147 atoms): 23 to 39 s each on one H100.", "RPBE stresses of the perfect crystal, for its lattice, in the DFT code (1 atoms): 5 s on 16 vCPUs (AMD EPYC).", "RPBE single point, with a search for lower electronic states, in the DFT code, 6 runs (145 to 147 atoms): 24 to 32 s each on one H100.", "r²SCAN relaxations of forms, paths and saddles in the DFT code, 31 runs (147 atoms): 12 to 215 s each on one H100.", "force constants on the learned potential PET-MAD, from which DFT's optimiser starts, 18 runs (147 atoms): 44 to 100 s each on 8 vCPUs (AMD EPYC 9755).", "r²SCAN single point, with a search for lower electronic states, in the DFT code, 6 runs (107 to 146 atoms): 40 to 49 s each on one H200.", "PBEsol single point, with a search for lower electronic states, in the DFT code, 6 runs (107 to 146 atoms): 22 to 25 s each on one H200.", "RPBE single point, with a search for lower electronic states, in the DFT code, 6 runs (107 to 146 atoms): 22 to 29 s each on one H200.", "r²SCAN relaxations of forms, paths and saddles in the DFT code, 5 runs (107 to 109 atoms): 592 to 1,720 s each on 8 vCPUs (AMD EPYC)."]}